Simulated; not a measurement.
{"formula": "SrAl4Sb2O12", "space_group": "I4/m", "property": "Bader charges", "method": {"name": "r²SCAN, with Bader's analysis of the density", "program": "our DFT code", "known_error": "In our tests on over 100 crystals, our DFT code's and VASP's mean charges of an element differed by 0.01 e in the median, and by about 0.3 e at most, in perchlorates, where our DFT code's match a calculation with all the electrons."}, "notes": ["A Bader charge is not an oxidation state: in a salt it's usually smaller, and in an alloy it also counts how the atoms share the space.", "Our own script averages the atoms' charges, and gives any maximum of the density on a bond between two like atoms of a non-metal or metalloid to those atoms.", "The values leave out spin–orbit coupling.", "The remaining notes are on the crystal's structure and ground state.", "The gap in r²SCAN is typically 20 to 30% too narrow, by our tests."], "values": {"mean_charges_e": {"Sr": 1.73, "Al": 2.59, "Sb": 3.09, "O": -1.52}, "mean_basin_volumes_Å3": {"Sr": 19.2, "Al": 3.2, "Sb": 8.7, "O": 13.3}}, "structure": {"cell": {"a": 9.792, "c": 8.779}, "sites": [["Sr", "4e", 0, 0, 0.224], ["Al", "16i", 0.1489, 0.3334, 0.1658], ["Sb", "8h", 0.1648, 0.6488, 0], ["O", "8h", 0.1489, 0.1981, 0], ["O", "8h", 0.1584, 0.4513, 0], ["O", "16i", 0.0395, 0.6679, 0.174], ["O", "16i", 0.1543, 0.1986, 0.3304]], "relaxed_in": "r²SCAN", "starting_structure": "a guess, made by putting other elements into another crystal's structure, and relaxing or resizing it with learned potentials"}, "ground_state": {"method": "r²SCAN", "program": "our DFT code", "energy_above_hull_meV_per_atom": 1, "magnetic_order": "none"}, "run_times": {"this_property": ["Our DFT code, r²SCAN single point with Bader charges (38 atoms, 96 k-points): 17 s on 16 vCPUs (AMD EPYC)."]}}